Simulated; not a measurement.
{"film": "amorphous In₂O₃", "defect": "one Cl in place of an O", "series": "Cl atoms in place of O in amorphous In₂O₃, from site to site", "method": "Plane-wave PAW DFT in our DFT code, at the one k-point (¼, ¼, ¼) and at the film's own fixed lattice. r²SCAN found the structures, with the middle of a smooth cutoff at 330 eV in the searches and then at 540 eV. HSE06, DD-PBE0 and HISS are single points at those structures, at 510 eV. DD-PBE0 has 1/ε∞ = 0.243 of exact exchange, by the film's calculated ε∞, and HISS is a double range-separated hybrid. An even number of electrons was relaxed without spin, and then tested for a lower magnetic state in r²SCAN, but not in the hybrids. \"HSE06, relaxed\" is no single point, but has each structure converged again in HSE06. At each charge DFT relaxed starting structures about the site. Where a first round of those gave a form of the wanted sort, with an even number of electrons, a learned potential proposed more. The lowest form of that sort was taken, which needn't be the lowest in the cell. Where hops were searched, it then settled, step by step, into any lower minimum that it reaches with its charge kept, either over less than 0.2 eV or, if that minimum is no hop away, by a way no higher than its lowest hop. The film wasn't annealed about it. At +1 it's the ion Cl⁻ at the chosen O's site, or within 2.5 Å of it. At −1, r²SCAN searched for a form that traps two further electrons on metals, of which one lies within 4.2 Å of that site or of the ion. Where there is none, or the level (+1/−1) lies over the conduction edge, it's a shallow donor as far as this search shows, and any such trap is at most metastable. Its starts had the ion at or beside its site, so that form and level are for an ion that has had no time to diffuse away. Parting into a neutral vacancy and a distant ion is often lower, and is estimated apart, where both were calculated. That adds the vacancy's formation energy to that of the added ion that is its cell's lowest in r²SCAN, with no interaction or barrier. Charge 0 wasn't searched, since all three traps of one electron that we tested gave it to the band in a larger cell. A hop moves the defect by over 1.5 Å, or changes which anions are bonded to each other. It keeps its charge all the way, and in r²SCAN has a barrier back of at least 0.15 eV. Ways on which the charge leaves for a band weren't aimed at, and don't count. A move of under 2.5 Å counts only if the ion both loses a metal and gains one. Changing places with an O was hardly searched. A hop may only cross the void that it's in, and leaving that can take several times as much, so the lowest doesn't show how mobile it is. Its hops were aimed at places between the film's atoms. Most leave its own site vacant, though an O may move in. Those by way of a second vacancy, which may be far lower, weren't searched. A hop's barrier is r²SCAN's highest saddle over the start, with no zero-point energy or correction for images. Where it has several, those within 0.1 eV of that one were tested too, and some lower ones, as where its prefactor is large. Its rate adds the waiting time over any of them that lengthens the wait by a quarter or more in some method. An untested one may still be the slowest. A rate is along that one way, and counts no time in any minimum but the start. A hop's end may fall further. A single hop may be undone, so these aren't the activation energies of diffusion. Climbing-image nudged elastic bands (NEBs) ran towards the likeliest neighbouring minima. A saddle was sought at each hump, and any that converged was relaxed down both sides, until saddles, or NEBs with no hump, joined the two ends, or a few rounds had run. The lowest hops found are given, with each sort of end in turn. Rates are from harmonic transition-state theory with quantum modes and no thermal expansion, times Skodje and Truhlar's tunnelling factor for a parabolic barrier. A prefactor is one saddle's rate divided by exp(−barrier/kT), so it includes the zero-point energy, which the barrier leaves out. Every method's rate has r²SCAN's prefactor, in which any other mode within 15 cm⁻¹ of zero counts as 15. The modes are the whole cell's, at the lower cutoff. Structures and charges are r²SCAN's. A way that was still unjoined after a few rounds of NEBs was dropped, unless those put it under every joined hop, in which case more were run. In, Ga and Zn count as bonded to O, F or N within 2.65, 2.35 and 2.5 Å, and to Cl within 0.35 more. Two anions are bonded within 2.1 Å, or 2.3 with Cl. A metal's count of O leaves out an added O₂. Its bond to O is broken or made if it passes that length by 0.15 Å on both sides.", "film's_making": "The film is modelled by 7 cubic, periodic and stoichiometric cells of 180 atoms, with no surface and no hydrogen of their own. A learned potential cooled each from a melt, at 30 K/ps from 1,900 to 700 K, at no pressure. Most compositions were cooled more slowly, but those like this one then tend to crystallise. 5 more of this film's cells were dropped for beginning to crystallise. r²SCAN relaxed the cells to zero pressure, though a cube keeps a shear stress of about 1 GPa, and aged them: it put a vacancy (neutral, and +2) or a proton at each O, or a hydride beside each metal atom, relaxed, undid that and relaxed again, and kept any form that was over 0.04 eV lower with no O–O or metal–metal bond. A wider search can still find lower ones. A sputtered or ALD film isn't made so, and its structure may differ.", "known_errors": "At 14 sites of seven such defects in two compositions, r²SCAN's search was repeated with about twice the starts and paths. Two, of F and Cl in an O's place, found lower starts and hadn't ended. Of the others' 14 lowest barriers, eight stayed within 0.05 eV, and six fell, by 3 to 23%, so a lower hop is often missed. Converged again in cells four times as large, in r²SCAN at the lower cutoff, 13 barriers moved by 0.06 eV (root mean square; 4% of their mean), and one of them by about 20%. Another, which moves 26 atoms, didn't converge there. At the same structures, 94 r²SCAN barriers, none of them O₂'s, differed in VASP by 0.05 eV (root mean square; 4% of their mean), and the oxide ion's by 9%. Against the RPA at the same structures, 131 barriers of F, Cl, N₂ and the oxide ion differed by 8% in r²SCAN, 4% in HSE06, 5% in DD-PBE0 and 14% in HISS (root mean squares, over their mean of 1.3 eV). These defects' prefactors weren't tested, and nor was the harmonic approximation.", "lab_check": "We know of no measured barrier or rate that is surely this defect's, so these values are unchecked.", "cell": {"atoms": "In72 O108", "side_Å": 13.44, "film's_density_g/cm³": 6.77}, "site": "cell 4, site 148 (In4), an O that was chosen at random, apart from its cell's others", "charges": [{"charge": "+1", "start": {"it_is": "a chloride ion", "its_anions": [{"atom": "Cl", "its_metals_(and_how_many_O_each_has)": "In at 2.38 Å (5 O), In at 2.45 Å (5 O), In at 2.81 Å (5 O), In at 2.82 Å (5 O)", "Bader_charge_e": -0.65}]}, "search": "18 relaxations at neighbouring places, 18 NEBs and 15 saddles, some of which may be the same", "hops": [{"hop": "Cl moves to another place", "its_move_Å": 3.02, "its_metals": {"kept": "In2", "lost": "In2", "gained": "In3"}, "from_its_site_at_the_start_and_the_end_Å": [0.7, 2.6], "an_O_ends_within_1_Å_of_where_it_was": true, "saddles_on_the_way": 2, "film's_change": {"furthest_move": "Cl by 3.02 Å", "move_over_0.5_Å": "1 Cl, 8 O and 3 In", "bonds_broken": "12 In–O", "bonds_made": "12 In–O"}, "saddle": {"its_unstable_mode_moves_most": "O", "its_anions": [{"atom": "Cl", "its_metals_(and_how_many_O_each_has)": "In at 2.43 Å (4 O), In at 2.48 Å (4 O), In at 2.77 Å (5 O)", "Bader_charge_e": -0.65}], "moving_O's_metals": "In at 2.09 Å (4 O), In at 2.10 Å (5 O), In at 2.16 Å (5 O)", "atoms_within_3.5_Å_of_the_moving_O_xyz": "O 0.00 0.00 0.00; In 0.07 -2.08 0.11; In -1.20 0.79 -1.53; In 0.24 1.95 0.90; O -0.56 0.62 2.37; O 0.27 -0.30 -2.71; O -0.38 2.64 -0.95; O 1.93 -1.97 -0.70; In -2.35 -0.27 1.60; O -2.72 1.06 -0.02; In 2.26 -0.26 -1.92; Cl -1.87 -1.89 -1.35; O 1.11 -2.23 1.95", "imaginary_wavenumber_cm⁻¹": 87}, "end": {"it_is": "a chloride ion", "its_anions": [{"atom": "Cl", "its_metals_(and_how_many_O_each_has)": "In at 2.44 Å (4 O), In at 2.56 Å (5 O), In at 2.81 Å (5 O), In at 2.87 Å (5 O), In at 2.95 Å (6 O)", "Bader_charge_e": -0.66}]}, "end_over_the_start_eV": {"r²SCAN": 0.16, "HSE06": 0.12, "DD-PBE0": 0.12, "HISS": 0.16, "HSE06, relaxed": 0.07}, "barrier_eV": {"r²SCAN": 1.11, "HSE06": 1.02, "DD-PBE0": 1.03, "HISS": 0.99, "HSE06, relaxed": 1.02}, "barrier's_range_across_methods": {"eV": 0.12, "percent_of_their_mean": 12}, "zero-point_change_eV": 0.0, "other_saddles_that_slow_it": [{"over_r²SCAN's_highest_eV": {"r²SCAN": -0.26, "HSE06": -0.15, "DD-PBE0": -0.15, "HISS": -0.06}, "imaginary_wavenumber_cm⁻¹": 74, "zero-point_change_eV": -0.01, "prefactor_THz": {"100 °C": 6.5, "250 °C": 6.5, "400 °C": 6.5}}], "rates": {"100 °C": {"prefactor_THz": 37.0, "log10_of_the_rate_per_second": {"r²SCAN": -1.5, "HSE06": -0.2, "DD-PBE0": -0.3, "HISS": -0.1, "HSE06, relaxed": -0.2}, "range_in_decades": 1.4}, "250 °C": {"prefactor_THz": 43.0, "log10_of_the_rate_per_second": {"r²SCAN": 2.9, "HSE06": 3.7, "DD-PBE0": 3.7, "HISS": 3.7, "HSE06, relaxed": 3.7}, "range_in_decades": 0.8}, "400 °C": {"prefactor_THz": 46.0, "log10_of_the_rate_per_second": {"r²SCAN": 5.3, "HSE06": 5.9, "DD-PBE0": 5.8, "HISS": 5.7, "HSE06, relaxed": 5.8}, "range_in_decades": 0.6}}, "notes": ["Its rates count the other saddle given too, while the barrier and the prefactor beside them are those of r²SCAN's highest alone. A height over it is from single points at both saddles, as the search left them, with spin tested only at a narrow gap. Relaxed HSE06 takes HSE06's.", "Much of the cell rearranges on the way, so its barrier and prefactor may depend strongly on the cell's size."]}], "barriers_of_the_other_hops_that_were_found,_in_r²SCAN_at_the_lower_cutoff_eV": [2.33], "notes": ["r²SCAN's search also met a minimum 1.02 eV under the start, with the defect 3.8 Å away and 25 of the atoms moved by over 0.5 Å. That may be a gain of the film's own."]}], "note_on_the_runs": "A run of rough relaxations has up to four, with the time of all and the steps of the longest.", "run_times": ["rough r²SCAN relaxations of a search, in our DFT code, 5 runs (180 atoms): 480 to 1,387 s each on 4 vCPUs (AMD EPYC, Intel Xeon).", "rough r²SCAN bands, with their saddles and descents, in our DFT code, 18 runs (180 atoms): 342 to 6,886 s each on 4 vCPUs (AMD EPYC, Intel Xeon).", "r²SCAN saddle search and single point, in our DFT code (180 atoms): 869 s on 8 vCPUs (Intel Xeon).", "single points in HSE06, DD-PBE0, HISS, with the search for lower states, in our DFT code, 2 runs (180 atoms): 917 to 1,259 s each on 16 vCPUs (AMD EPYC, Intel Xeon).", "HSE06 saddle search and single point, in our DFT code (180 atoms): 1,312 s on 16 vCPUs (Intel Xeon).", "r²SCAN relaxation and single point, in our DFT code (180 atoms): 674 s on 8 vCPUs (Intel Xeon).", "HSE06 relaxation and single point, in our DFT code (180 atoms): 515 s on 16 vCPUs (AMD EPYC).", "the whole cell's rough r²SCAN force constants, by finite differences, in our DFT code, 2 runs (180 atoms): 218 to 230 s each on one H100.", "the whole cell's rough r²SCAN force constants, by finite differences, in our DFT code (180 atoms): 17,143 s on 4 vCPUs (AMD EPYC).", "single points in r²SCAN, HSE06, DD-PBE0, HISS, with the search for lower states, in our DFT code, 2 runs (180 atoms): 47 to 55 s each on one H100."]}